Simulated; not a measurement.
{"material": "Fd-3m ZnGa₂O₄(110) on Pnma LaInO₃(001)", "family": "junctions of semiconductors and insulators", "design": {"substrate": "LaInO3", "film": "ZnGa2O4", "fit": 1}, "method": "One abrupt interface between two stoichiometric slabs in vacuum, at 0 K, with the film strained to the substrate. Indices are on the axes of each space group's standard setting. Each crystal was relaxed beforehand in r²SCAN+rVV10 in VASP. The learned potential PET-MAD ranked its faces and endings, and with D3 chose the arrangement, and but for magnetic metals and some other magnets set the film's thinning and inner displacements and each slab's far face, which DFT holds as they are. r²SCAN+rVV10 in our DFT code (PAW, 480 eV, dipole correction) relaxed up to 6 Å on each side of the interface, and the same atoms of each slab alone, for up to three pairs of endings. The values are those of the pair with the highest work of separation less the cost of its two cuts, which is the potential's less what the bare slabs gain in DFT. Band edges are those of the unstrained bulk crystals in HSE06, plus any spin–orbit shift from r²SCAN in VASP, lined up by the atoms' potentials in each slab's middle, and followed to the interface along any field there.", "check_against_measurements": {"summary": "The valence offsets were compared with published measurements on 103 pairs, whatever face was measured, and the conduction offsets on 40, many of them derived from measured gaps. They were 0.91 and 0.93 eV off (root mean square). Half of the valence offsets were within 0.38 eV, but 19 missed by over 1 eV, and the worst by 3.9 eV. Sorted afterwards, those with a face that is said to be made neutral by a partly filled plane, or with a warning of a field, did no better than predicting no change, and those with a gap of over 6 eV were about 1.2 eV off. The work and the dipole are unchecked. About a fifth of the library was added after this comparison: most of its magnets, ordered alloys and semimetals, every crystal of over 24 atoms, and those with Pr, Nd or a noble gas.", "properties": {"valence offset": {"bar": "missed, with a mean error in a change of 0.92 eV, against a bar of 0.35 and 1.76 for predicting no change", "least_change_taken_as_resolved": "0.95 eV"}, "conduction offset": {"bar": "missed, with a mean error in a change of 0.70 eV, against a bar of 0.35 and 1.42 for predicting no change", "least_change_taken_as_resolved": "0.95 eV"}}}, "known_limit": "Our DFT code often warns that a k-mesh, which is shifted off Γ, lacks the crystal's symmetry. For 107 bulk crystals with that warning, the HSE06 gaps were within 0.1 eV of VASP's. Its effect on the slabs is untested.", "warnings": ["Nothing tests how far the two crystals would react in time, or whether this interface could be grown. Other faces, endings or oxygen contents can give very different values."], "caution": "Some of these results are doubtful; see the notes after them.", "substrate": {"formula": "LaInO3", "space_group": "Pnma", "lattice_lengths_A": [5.941, 8.227, 5.723], "face": "(001)", "cells_in_the_ending": 1, "outer_planes_before_relaxing": "O₂, O at 0.5 Å, La₂In₂ at 1.1 Å, O at 1.8 Å", "on_the_relaxed_bare_face": "each element's outermost atom lies at a depth of 0.0 Å for O, 0.8 Å for La and 0.9 Å for In", "hse06_gap_eV": 4.35, "r2scan_rvv10_gap_without_spin_orbit_coupling_eV": 3.51, "spin_orbit_coupling_included": true, "bare_ionisation_energy_eV": 6.54, "bare_electron_affinity_eV": 2.19}, "film": {"formula": "ZnGa2O4", "space_group": "Fd-3m", "lattice_lengths_A": [8.322, 8.322, 8.322], "face": "(110)", "cells_in_the_ending": 1, "outer_planes_before_relaxing": "GaO₂, Zn₂Ga₂O₄ at 1.6 Å, Ga₂O₄ at 3.1 Å (the cut goes through a plane of Ga₂O₄, and leaves it partly filled, with GaO₂)", "on_the_relaxed_bare_face": "each element's outermost atom lies at a depth of 0.0 Å for O, 0.4 Å for Ga and 1.4 Å for Zn", "note": "The lattice lengths are the unstrained crystal's, and the bare levels the strained film's.", "hse06_gap_eV": 4.42, "r2scan_rvv10_gap_without_spin_orbit_coupling_eV": 3.2, "spin_orbit_coupling_included": true, "bare_ionisation_energy_eV": 8.64, "bare_electron_affinity_eV": 4.23}, "fit": "1 cell of ZnGa₂O₄(110) on 1 of LaInO₃(001), with [1-10] along [100], in 48.9 Å² and 168 atoms; the film is strained by +0.9% and −1.1% in the plane and +0.4% along its normal", "values": {"valence_offset_eV": -0.79, "conduction_offset_eV": -0.72, "work_of_separation_J_per_m2": 2.41, "shortest_distance_across_A": 1.84, "interface_dipole_eV": 1.32, "alignment": "staggered (type II), with the lower conduction edge in ZnGa₂O₄ and the higher valence edge in LaInO₃"}, "standard_errors": {}, "definitions": {"valence_offset_eV": "The film's valence edge less the substrate's.", "conduction_offset_eV": "The film's conduction edge less the substrate's.", "work_of_separation_J_per_m2": "The energy to part the interface into two relaxed slabs, with the film still strained.", "shortest_distance_across_A": "The shortest distance between an atom of the substrate and one of the film.", "interface_dipole_eV": "How far joining raises the film's levels against the substrate's, from where a common vacuum level puts them."}, "search": ["the learned potential PET-MAD, with D3's dispersion, relaxed 32 placings, and has a work of separation of 2.47 J/m² for this one", "LaInO₃ ends, before relaxing and in one cell of its face, in O₂, O at 0.5 Å, La₂In₂ at 1.1 Å, O at 1.8 Å", "ZnGa₂O₄ ends, before relaxing and in one cell of its face, in GaO₂, Zn₂Ga₂O₄ at 1.6 Å, Ga₂O₄ at 3.1 Å (the cut goes through a plane of Ga₂O₄, and leaves it partly filled, with GaO₂)"], "other_endings": [], "bonding": "shortest distance across 1.84 Å (Ga–O, the film's atom first); contacts within 1.17 times their covalent radii and 0.7 Å of both atoms' shortest: Ga–O 4.1 per nm² at 1.84–1.99 Å, Zn–O 2.0 per nm² at 1.98 Å, O–In 4.1 per nm² at 2.09–2.11 Å, O–La 6.1 per nm² at 2.58–2.98 Å", "structure": {"cell_A": [[5.941, 0.0, 0.0], [0.0, 8.227, 0.0], [0.0, 0.0, 53.76]], "symbols": "O O O La In In La O O O O O O La In In La O O O O O O La In In La O O O O O O La In In La O O O O O O La In In La O O O O O O La In In La O O O O O O La In In La O O O O Ga O Zn Zn Ga Ga O O O O O O Ga Ga O O Zn Zn Ga Ga O O O O O O Ga Ga O O Zn Zn Ga Ga O O O O O O Ga Ga O O Zn Zn Ga Ga O O O O O O Ga Ga O O Zn Zn Ga Ga O O O O O O Ga Ga O O Zn Zn Ga Ga O O O O O O Ga Ga O O Zn Zn Ga Ga O O O O O Ga O", "substrate_atoms": 70, "positions_from_the_learned_potential_A": [[2.0, 3.94, 6.68], [2.0, 0.19, 6.68], [0.22, 6.17, 7.13], [3.08, 2.07, 7.46], [0.11, 8.22, 7.59], [0.11, 4.13, 7.58], [2.64, 6.18, 7.43], [5.57, 2.06, 7.85], [4.17, 4.57, 8.6], [4.18, 7.76, 8.6], [1.1, 4.47, 9.44], [1.11, 7.86, 9.44], [2.68, 2.06, 9.73], [5.61, 6.17, 10.25], [2.99, 8.22, 10.38], [2.99, 4.12, 10.38], [0.33, 2.06, 10.49], [3.25, 6.17, 11.02], [4.74, 3.59, 11.52], [4.74, 0.53, 11.52], [1.79, 3.62, 12.13], [1.79, 0.5, 12.13], [0.27, 6.17, 12.59], [3.29, 2.06, 13.16], [0.0, 0.0, 13.25], [0.0, 4.11, 13.25], [2.65, 6.17, 13.34], [5.67, 2.06, 13.9], [4.15, 4.61, 14.37], [4.15, 7.73, 14.37], [1.18, 4.61, 14.99], [1.18, 7.73, 14.99], [2.7, 2.06, 15.45], [5.62, 6.17, 16.02], [2.97, 0.0, 16.11], [2.97, 4.11, 16.11], [0.32, 2.06, 16.2], [3.24, 6.17, 16.76], [4.76, 3.62, 17.23], [4.76, 0.5, 17.23], [1.79, 3.62, 17.85], [1.79, 0.5, 17.85], [0.27, 6.17, 18.32], [3.29, 2.06, 18.88], [0.0, 0.0, 18.97], [0.0, 4.11, 18.97], [2.65, 6.17, 19.06], [5.67, 2.06, 19.62], [4.15, 4.61, 20.09], [4.15, 7.73, 20.09], [1.2, 4.65, 20.68], [1.2, 7.7, 20.68], [2.73, 2.06, 21.16], [5.6, 6.18, 21.7], [2.96, 8.18, 21.85], [2.96, 4.17, 21.85], [0.39, 2.03, 21.95], [3.33, 6.17, 22.65], [4.75, 3.6, 22.89], [4.81, 0.42, 22.82], [1.79, 3.58, 23.52], [1.82, 0.51, 23.52], [0.42, 6.14, 24.05], [3.35, 2.1, 24.55], [5.87, 8.1, 24.55], [5.92, 4.17, 24.54], [2.76, 6.31, 25.19], [5.85, 2.02, 24.91], [4.09, 4.23, 25.88], [4.02, 8.21, 25.73], [0.73, 0.28, 47.08], [0.74, 1.96, 46.65], [0.74, 3.85, 46.68], [0.74, 7.22, 45.67], [3.71, 1.22, 45.05], [5.33, 4.2, 45.28], [2.08, 4.2, 45.27], [2.13, 2.21, 45.31], [2.27, 6.03, 45.35], [5.28, 2.2, 45.31], [5.14, 6.03, 45.35], [0.74, 3.97, 43.91], [3.71, 4.15, 44.17], [3.71, 6.19, 44.09], [0.73, 2.02, 43.82], [0.73, 0.08, 43.78], [3.7, 8.11, 43.76], [3.7, 3.1, 42.45], [0.73, 5.21, 42.37], [2.21, 8.16, 42.43], [5.2, 8.16, 42.43], [5.02, 6.22, 42.45], [5.3, 1.93, 42.41], [2.39, 6.22, 42.45], [2.1, 1.93, 42.41], [3.7, 8.11, 41.1], [0.73, 0.05, 41.11], [0.73, 2.02, 40.97], [3.7, 6.14, 40.96], [3.7, 4.17, 40.82], [0.73, 3.99, 40.82], [0.73, 7.16, 39.49], [3.7, 1.0, 39.49], [5.19, 4.08, 39.49], [2.22, 4.08, 39.49], [2.08, 2.11, 39.49], [2.36, 6.05, 39.49], [5.33, 2.11, 39.49], [5.05, 6.05, 39.49], [0.73, 3.99, 38.15], [3.7, 4.17, 38.15], [3.7, 6.14, 38.01], [0.73, 2.02, 38.01], [0.73, 0.05, 37.87], [3.71, 8.11, 37.87], [3.7, 3.05, 36.54], [0.73, 5.11, 36.53], [2.22, 8.19, 36.53], [5.19, 8.19, 36.53], [5.05, 6.22, 36.54], [5.33, 1.94, 36.54], [2.36, 6.22, 36.54], [2.08, 1.94, 36.54], [3.7, 8.11, 35.2], [0.73, 0.05, 35.2], [0.73, 2.02, 35.06], [3.7, 6.14, 35.06], [3.7, 4.17, 34.92], [0.73, 3.99, 34.92], [0.73, 7.16, 33.58], [3.7, 1.0, 33.58], [5.19, 4.08, 33.58], [2.22, 4.08, 33.58], [2.08, 2.11, 33.58], [2.36, 6.05, 33.58], [5.33, 2.11, 33.58], [5.05, 6.05, 33.58], [0.73, 3.99, 32.25], [3.7, 4.17, 32.25], [3.7, 6.14, 32.11], [0.73, 2.02, 32.1], [0.73, 0.05, 31.96], [3.71, 8.11, 31.96], [3.67, 3.1, 30.62], [0.76, 5.13, 30.65], [2.24, 8.2, 30.63], [5.19, 8.17, 30.66], [5.06, 6.22, 30.63], [5.26, 1.94, 30.7], [2.39, 6.22, 30.58], [2.07, 1.95, 30.61], [3.72, 8.13, 29.27], [0.75, 0.13, 29.33], [0.6, 2.09, 29.32], [3.77, 6.15, 29.07], [3.78, 4.1, 28.91], [0.81, 3.94, 29.04], [0.8, 7.06, 27.86], [3.85, 0.77, 27.54], [5.22, 4.2, 27.52], [2.26, 4.07, 27.75], [2.44, 2.18, 27.25], [2.42, 5.99, 27.66], [5.4, 2.1, 27.75], [5.15, 6.06, 27.77], [0.9, 4.09, 26.42], [0.79, 1.76, 26.5], [1.15, 8.15, 26.27]], "relaxed_positions_A": [[2.0, 3.94, 6.68], [2.0, 0.19, 6.68], [0.22, 6.17, 7.13], [3.08, 2.07, 7.46], [0.11, 8.22, 7.59], [0.11, 4.13, 7.58], [2.64, 6.18, 7.43], [5.57, 2.06, 7.85], [4.17, 4.57, 8.6], [4.18, 7.76, 8.6], [1.1, 4.47, 9.44], [1.11, 7.86, 9.44], [2.68, 2.06, 9.73], [5.61, 6.17, 10.25], [2.99, 8.22, 10.38], [2.99, 4.12, 10.38], [0.33, 2.06, 10.49], [3.25, 6.17, 11.02], [4.74, 3.59, 11.52], [4.74, 0.53, 11.52], [1.79, 3.62, 12.13], [1.79, 0.5, 12.13], [0.27, 6.17, 12.59], [3.29, 2.06, 13.16], [0.0, 0.0, 13.25], [0.0, 4.11, 13.25], [2.65, 6.17, 13.34], [5.67, 2.06, 13.9], [4.15, 4.61, 14.37], [4.15, 7.73, 14.37], [1.18, 4.61, 14.99], [1.18, 7.73, 14.99], [2.7, 2.06, 15.45], [5.62, 6.17, 16.02], [2.97, 0.0, 16.11], [2.97, 4.11, 16.11], [0.32, 2.06, 16.2], [3.24, 6.17, 16.76], [4.76, 3.62, 17.23], [4.76, 0.5, 17.23], [1.79, 3.62, 17.85], [1.79, 0.5, 17.85], [0.27, 6.17, 18.32], [3.29, 2.06, 18.88], [0.0, 0.0, 18.97], [0.0, 4.11, 18.97], [2.65, 6.17, 19.06], [5.67, 2.06, 19.62], [4.15, 4.61, 20.09], [4.15, 7.73, 20.09], [1.19, 4.64, 20.7], [1.19, 7.71, 20.69], [2.73, 2.06, 21.19], [5.6, 6.18, 21.7], [2.96, 8.18, 21.84], [2.95, 4.17, 21.85], [0.38, 2.04, 21.93], [3.32, 6.17, 22.65], [4.75, 3.61, 22.9], [4.79, 0.44, 22.84], [1.79, 3.6, 23.53], [1.81, 0.48, 23.54], [0.4, 6.15, 24.07], [3.35, 2.09, 24.5], [5.85, 8.1, 24.56], [5.91, 4.17, 24.56], [2.75, 6.33, 25.13], [5.84, 2.03, 24.93], [4.07, 4.23, 25.93], [4.01, 8.2, 25.74], [0.77, 0.28, 47.09], [0.77, 1.97, 46.66], [0.77, 3.85, 46.69], [0.77, 7.23, 45.68], [3.74, 1.23, 45.06], [5.36, 4.21, 45.29], [2.12, 4.21, 45.28], [2.17, 2.21, 45.32], [2.31, 6.03, 45.36], [5.31, 2.21, 45.32], [5.17, 6.03, 45.36], [0.77, 3.97, 43.92], [3.74, 4.15, 44.18], [3.74, 6.19, 44.1], [0.77, 2.02, 43.83], [0.77, 0.09, 43.79], [3.74, 8.11, 43.77], [3.74, 3.1, 42.46], [0.77, 5.21, 42.38], [2.24, 8.16, 42.44], [5.24, 8.16, 42.44], [5.06, 6.22, 42.46], [5.34, 1.94, 42.42], [2.42, 6.22, 42.46], [2.14, 1.94, 42.42], [3.74, 8.11, 41.11], [0.77, 0.05, 41.12], [0.77, 2.02, 40.98], [3.74, 6.14, 40.97], [3.74, 4.17, 40.83], [0.77, 4.0, 40.83], [0.77, 7.16, 39.5], [3.74, 1.0, 39.5], [5.23, 4.08, 39.5], [2.25, 4.08, 39.5], [2.11, 2.11, 39.5], [2.4, 6.05, 39.5], [5.37, 2.11, 39.5], [5.08, 6.05, 39.5], [0.77, 4.0, 38.16], [3.74, 4.17, 38.16], [3.74, 6.14, 38.02], [0.77, 2.03, 38.02], [0.77, 0.06, 37.88], [3.74, 8.11, 37.88], [3.74, 3.05, 36.55], [0.77, 5.12, 36.54], [2.26, 8.19, 36.54], [5.22, 8.19, 36.54], [5.08, 6.22, 36.55], [5.37, 1.94, 36.54], [2.4, 6.22, 36.55], [2.11, 1.94, 36.54], [3.74, 8.11, 35.21], [0.77, 0.05, 35.21], [0.77, 2.02, 35.07], [3.74, 6.14, 35.07], [3.74, 4.17, 34.93], [0.77, 4.0, 34.93], [0.77, 7.16, 33.59], [3.74, 1.0, 33.59], [5.23, 4.08, 33.59], [2.25, 4.08, 33.59], [2.11, 2.11, 33.59], [2.4, 6.05, 33.59], [5.37, 2.11, 33.59], [5.08, 6.05, 33.59], [0.77, 4.0, 32.26], [3.74, 4.17, 32.26], [3.74, 6.14, 32.12], [0.77, 2.03, 32.11], [0.77, 0.06, 31.97], [3.74, 8.11, 31.97], [3.71, 3.09, 30.61], [0.79, 5.13, 30.63], [2.27, 8.2, 30.63], [5.22, 8.17, 30.66], [5.09, 6.22, 30.66], [5.31, 1.94, 30.71], [2.43, 6.23, 30.6], [2.11, 1.96, 30.64], [3.76, 8.13, 29.28], [0.79, 0.13, 29.34], [0.65, 2.09, 29.31], [3.8, 6.15, 29.07], [3.81, 4.12, 28.93], [0.86, 3.94, 29.05], [0.84, 7.06, 27.86], [3.86, 0.78, 27.54], [5.25, 4.2, 27.54], [2.3, 4.09, 27.73], [2.42, 2.16, 27.33], [2.46, 6.0, 27.67], [5.42, 2.09, 27.78], [5.21, 6.05, 27.83], [0.91, 4.09, 26.43], [0.79, 1.76, 26.51], [1.14, 8.15, 26.27]], "largest_force_eV_per_A": 0.04}, "notes_on_the_results": {"warnings": ["ZnGa₂O₄'s bare levels, and so the dipole, are those of its partly filled plane, and may be far from a real surface's. So may the line-up, where the crystals hardly bond."]}, "run_times": ["structure search with the learned potential PET-MAD and D3 (168 atoms): 705 s on 16 vCPUs (AMD EPYC).", "r²SCAN+rVV10 potentials and edges of a bulk crystal in our DFT code, 2 runs (14 to 20 atoms): 4 to 13 s each on 16 vCPUs (AMD EPYC).", "HSE06 band edges of a bulk crystal in our DFT code (20 atoms): 16 s on 60 vCPUs (AMD EPYC).", "HSE06 band edges of a bulk crystal in our DFT code (14 atoms): 18 s on 16 vCPUs (Intel Xeon).", "r²SCAN+rVV10 relaxation of a slab in our DFT code, 3 runs (70 to 168 atoms): 55 to 719 s each on 16 vCPUs (AMD EPYC).", "r²SCAN+rVV10 single point of a slab in our DFT code, 3 runs (70 to 168 atoms): 58 to 546 s each on 16 vCPUs (AMD EPYC, Intel Xeon)."]}